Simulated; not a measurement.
{"material": "R-3m CaCN₂(01-12) on Pmc2₁ AlInN₂(100) [wurtzite (11-20)]", "family": "junctions of semiconductors and insulators", "design": {"substrate": "AlInN2", "film": "CaCN2", "fit": 1}, "method": "One abrupt interface between two stoichiometric slabs in vacuum, at 0 K, with the film strained to the substrate. Indices are on the axes of each space group's standard setting. Each crystal was relaxed beforehand in r²SCAN+rVV10 in VASP. The learned potential PET-MAD ranked its faces and endings, and with D3 chose the arrangement, and but for magnetic metals and some other magnets set the film's thinning and inner displacements and each slab's far face, which DFT holds as they are. r²SCAN+rVV10 in our DFT code (PAW, 480 eV, dipole correction) relaxed up to 6 Å on each side of the interface, and the same atoms of each slab alone, for up to three pairs of endings. The values are those of the pair with the highest work of separation less the cost of its two cuts, which is the potential's less what the bare slabs gain in DFT. Band edges are those of the unstrained bulk crystals in HSE06, plus any spin–orbit shift from r²SCAN in VASP, lined up by the atoms' potentials in each slab's middle, and followed to the interface along any field there.", "check_against_measurements": {"summary": "The valence offsets were compared with published measurements on 103 pairs, whatever face was measured, and the conduction offsets on 40, many of them derived from measured gaps. They were 0.91 and 0.93 eV off (root mean square). Half of the valence offsets were within 0.38 eV, but 19 missed by over 1 eV, and the worst by 3.9 eV. Sorted afterwards, those with a face that is said to be made neutral by a partly filled plane, or with a warning of a field, did no better than predicting no change, and those with a gap of over 6 eV were about 1.2 eV off. The work and the dipole are unchecked. About a fifth of the library was added after this comparison: most of its magnets, ordered alloys and semimetals, every crystal of over 24 atoms, and those with Pr, Nd or a noble gas.", "properties": {"valence offset": {"bar": "missed, with a mean error in a change of 0.92 eV, against a bar of 0.35 and 1.76 for predicting no change", "least_change_taken_as_resolved": "0.95 eV"}, "conduction offset": {"bar": "missed, with a mean error in a change of 0.70 eV, against a bar of 0.35 and 1.42 for predicting no change", "least_change_taken_as_resolved": "0.95 eV"}}}, "known_limit": "Our DFT code often warns that a k-mesh, which is shifted off Γ, lacks the crystal's symmetry. For 107 bulk crystals with that warning, the HSE06 gaps were within 0.1 eV of VASP's. Its effect on the slabs is untested.", "warnings": ["Under this face, AlInN₂'s ordered cell has planes with unlike shares of In and Al, where a random alloy's are alike. So its bare levels and the values belong to this ordering and ending, and needn't be the alloy's.", "AlInN₂ is a small ordered cell, which stands for a crystal whose mixed atoms are usually disordered. Its gap and band edges may differ from a random one's by a few tenths of an eV.", "Nothing tests how far the two crystals would react in time, or whether this interface could be grown. Other faces, endings or oxygen contents can give very different values."], "caution": "Some of these results are doubtful; see the notes after them.", "substrate": {"formula": "AlInN2", "space_group": "Pmc2_1", "lattice_lengths_A": [3.288, 5.762, 5.368], "face": "(100)", "cells_in_the_ending": 1, "outer_planes_before_relaxing": "Al₂N₂, In₂N₂ at 1.6 Å", "on_the_relaxed_bare_face": "each element's outermost atom lies at a depth of 0.0 Å for N, 0.3 Å for Al and 1.6 Å for In", "hse06_gap_eV": 2.51, "r2scan_rvv10_gap_without_spin_orbit_coupling_eV": 1.75, "spin_orbit_coupling_included": true, "bare_ionisation_energy_eV": 6.79, "bare_electron_affinity_eV": 4.28}, "film": {"formula": "CaCN2", "space_group": "R-3m", "lattice_lengths_A": [3.667, 3.667, 14.834], "face": "(01-12)", "cells_in_the_ending": 1, "outer_planes_before_relaxing": "N, CaC at 0.5 Å, N at 1.0 Å, N at 2.9 Å", "on_the_relaxed_bare_face": "each element's outermost atom lies at a depth of 0.0 Å for N, 0.3 Å for C and 0.4 Å for Ca", "note": "The lattice lengths are the unstrained crystal's, and the bare levels the strained film's.", "hse06_gap_eV": 4.85, "r2scan_rvv10_gap_without_spin_orbit_coupling_eV": 3.92, "spin_orbit_coupling_included": false, "bare_ionisation_energy_eV": 5.38, "bare_electron_affinity_eV": 0.53}, "fit": "3 cells of CaCN₂(01-12) on 2 of AlInN₂(100), with [01-1-1] along [001], in 61.9 Å² and 180 atoms; the film is strained by +4.8% and −0.2% in the plane and −0.1% along its normal", "values": {"valence_offset_eV": -0.73, "conduction_offset_eV": 1.61, "work_of_separation_J_per_m2": 1.02, "shortest_distance_across_A": 1.97, "interface_dipole_eV": -2.14, "alignment": "straddling (type I), with the lower conduction edge in AlInN₂ and the higher valence edge in AlInN₂"}, "standard_errors": {}, "definitions": {"valence_offset_eV": "The film's valence edge less the substrate's.", "conduction_offset_eV": "The film's conduction edge less the substrate's.", "work_of_separation_J_per_m2": "The energy to part the interface into two relaxed slabs, with the film still strained.", "shortest_distance_across_A": "The shortest distance between an atom of the substrate and one of the film.", "interface_dipole_eV": "How far joining raises the film's levels against the substrate's, from where a common vacuum level puts them."}, "search": ["the learned potential PET-MAD, with D3's dispersion, relaxed 32 placings of 2 pairs of endings, and has a work of separation of 1.07 J/m² for this one", "AlInN₂ ends, before relaxing and in one cell of its face, in Al₂N₂, In₂N₂ at 1.6 Å", "CaCN₂ ends, before relaxing and in one cell of its face, in N, CaC at 0.5 Å, N at 1.0 Å, N at 2.9 Å", "AlInN₂'s indices are on its ordered cell's axes, and its (100) is the (11-20) face of its parent wurtzite"], "other_endings": ["in the same DFT with AlInN₂ ending in In₂N₂, Al₂N₂ at 1.6 Å, which ranks 0.19 J/m² behind: valence offset −0.60 eV, conduction offset +1.74 eV, dipole −0.93 eV and work of separation 0.84 J/m², with a bare ionisation energy of 5.72 eV for AlInN₂ and N–In nearest across (its joined cell's furthest atom, of N, moved 0.99 Å)"], "bonding": "shortest distance across 1.97 Å (N–Al, the film's atom first); contacts within 1.17 times their covalent radii and 0.7 Å of both atoms' shortest: N–Al 4.8 per nm² at 1.97–2.02 Å, Ca–N 4.8 per nm² at 2.31–2.86 Å, Ca–Al 1.6 per nm² at 3.11 Å", "structure": {"cell_A": [[5.368, 0.0, 0.0], [0.0, 11.524, 0.0], [0.0, 0.0, 51.2]], "symbols": "In In N N Al Al N N In In N N Al Al N N In In N N Al Al N N In In N N Al Al N N In In N N Al Al N N In In N N Al Al N N In In N N Al Al N N In In N N Al Al N N In In N N Al Al N N In In N N Al Al N N In In N N Al Al N N In In N N Al Al N N N Ca C N N Ca C N N Ca C N N Ca C N N Ca C N N Ca C N N Ca C N N Ca C N N Ca C N N Ca C N N Ca C N N Ca C N N Ca C N N Ca C N N Ca C N N Ca C N N Ca C N N Ca C N N Ca C N N Ca C N N Ca C N", "substrate_atoms": 96, "positions_from_the_learned_potential_A": [[0.07, 4.85, 6.57], [2.76, 0.91, 6.57], [2.13, 4.69, 6.53], [4.81, 1.07, 6.53], [2.67, 3.81, 8.09], [5.36, 1.95, 8.09], [4.55, 3.65, 8.08], [1.87, 2.11, 8.08], [5.36, 4.75, 9.76], [2.67, 1.01, 9.76], [2.18, 4.67, 9.76], [4.86, 1.1, 9.76], [2.7, 3.81, 11.39], [0.01, 1.96, 11.39], [4.57, 3.65, 11.39], [1.89, 2.11, 11.39], [0.0, 4.75, 13.04], [2.69, 1.01, 13.04], [2.19, 4.67, 13.04], [4.87, 1.09, 13.04], [2.7, 3.81, 14.68], [0.01, 1.96, 14.68], [4.57, 3.65, 14.68], [1.89, 2.11, 14.68], [0.0, 4.75, 16.32], [2.69, 1.01, 16.32], [2.19, 4.67, 16.32], [4.87, 1.09, 16.32], [2.7, 3.81, 17.97], [0.01, 1.96, 17.97], [4.57, 3.65, 17.97], [1.89, 2.11, 17.97], [0.0, 4.75, 19.61], [2.69, 1.01, 19.61], [2.19, 4.67, 19.61], [4.87, 1.09, 19.61], [2.71, 3.78, 21.19], [0.02, 1.93, 21.26], [4.59, 3.64, 21.26], [1.91, 2.06, 21.3], [0.03, 4.77, 22.92], [2.63, 0.97, 23.04], [2.18, 4.71, 22.75], [4.84, 1.07, 22.91], [2.86, 3.66, 24.08], [5.35, 2.09, 24.42], [4.58, 3.74, 24.56], [1.8, 2.29, 24.59], [0.07, 10.61, 6.57], [2.76, 6.68, 6.57], [2.13, 10.46, 6.53], [4.81, 6.83, 6.53], [2.67, 9.58, 8.09], [5.36, 7.71, 8.09], [4.55, 9.42, 8.08], [1.87, 7.87, 8.08], [5.36, 10.52, 9.76], [2.67, 6.77, 9.76], [2.18, 10.43, 9.76], [4.86, 6.86, 9.76], [2.7, 9.57, 11.39], [0.01, 7.72, 11.39], [4.57, 9.41, 11.39], [1.89, 7.87, 11.39], [0.0, 10.51, 13.04], [2.69, 6.78, 13.04], [2.19, 10.43, 13.04], [4.87, 6.86, 13.04], [2.7, 9.57, 14.68], [0.01, 7.72, 14.68], [4.57, 9.41, 14.68], [1.89, 7.87, 14.68], [0.0, 10.51, 16.32], [2.69, 6.78, 16.32], [2.19, 10.43, 16.32], [4.87, 6.86, 16.32], [2.7, 9.57, 17.97], [0.01, 7.72, 17.97], [4.57, 9.41, 17.97], [1.89, 7.87, 17.97], [0.0, 10.51, 19.61], [2.69, 6.78, 19.61], [2.19, 10.43, 19.61], [4.87, 6.86, 19.61], [2.7, 9.58, 21.27], [0.01, 7.74, 21.23], [4.58, 9.45, 21.26], [1.89, 7.88, 21.25], [5.34, 10.48, 23.02], [2.68, 6.78, 22.93], [2.16, 10.42, 22.95], [4.83, 6.81, 22.78], [2.73, 9.37, 24.47], [5.33, 7.69, 24.36], [4.55, 9.32, 24.54], [1.8, 7.77, 24.55], [5.22, 9.61, 44.67], [3.77, 7.69, 44.28], [1.02, 9.61, 44.34], [2.21, 9.61, 43.99], [3.94, 7.7, 41.89], [2.4, 9.61, 41.5], [5.09, 7.7, 41.44], [0.86, 0.01, 41.0], [2.76, 9.66, 39.07], [1.19, 7.64, 38.56], [3.88, 9.57, 38.56], [4.99, 9.47, 38.06], [1.51, 7.74, 36.15], [5.31, 9.56, 35.65], [2.63, 7.65, 35.65], [3.75, 11.39, 35.14], [0.27, 9.66, 33.24], [4.07, 7.64, 32.73], [1.38, 9.57, 32.73], [2.5, 9.47, 32.22], [4.46, 7.54, 30.25], [2.98, 9.53, 29.87], [0.23, 7.6, 29.77], [1.31, 11.35, 29.5], [2.39, 9.88, 26.33], [1.49, 7.56, 26.84], [3.43, 9.88, 27.03], [4.37, 9.84, 27.78], [5.22, 1.93, 44.67], [3.77, 0.01, 44.28], [1.02, 1.93, 44.34], [2.21, 1.93, 43.99], [3.94, 0.01, 41.89], [2.4, 1.93, 41.5], [5.09, 0.01, 41.44], [0.86, 3.85, 41.0], [2.76, 1.98, 39.07], [1.19, 11.48, 38.56], [3.88, 1.88, 38.56], [4.99, 1.78, 38.06], [1.51, 0.06, 36.15], [5.31, 1.88, 35.65], [2.63, 11.49, 35.65], [3.75, 3.7, 35.14], [0.27, 1.98, 33.24], [4.07, 11.48, 32.73], [1.38, 1.88, 32.73], [2.5, 1.78, 32.22], [4.4, 0.01, 30.37], [2.76, 1.81, 29.84], [0.18, 11.43, 29.95], [1.16, 3.76, 29.18], [2.73, 1.66, 27.42], [0.82, 11.33, 27.14], [3.75, 1.56, 26.78], [4.83, 1.45, 26.19], [5.22, 5.77, 44.67], [3.77, 3.85, 44.28], [1.02, 5.77, 44.34], [2.21, 5.77, 43.99], [3.94, 3.86, 41.89], [2.4, 5.77, 41.5], [5.09, 3.85, 41.44], [0.86, 7.69, 41.0], [2.76, 5.82, 39.07], [1.19, 3.8, 38.56], [3.88, 5.73, 38.56], [4.99, 5.62, 38.06], [1.51, 3.9, 36.15], [5.31, 5.72, 35.65], [2.63, 3.8, 35.65], [3.75, 7.55, 35.14], [0.27, 5.82, 33.24], [4.07, 3.8, 32.73], [1.38, 5.73, 32.73], [2.5, 5.62, 32.22], [4.3, 3.76, 30.22], [2.8, 5.65, 29.73], [0.05, 3.76, 29.71], [1.36, 7.63, 29.28], [2.92, 5.53, 27.07], [1.25, 3.52, 26.74], [3.88, 6.05, 26.49], [4.84, 6.6, 25.96]], "relaxed_positions_A": [[0.07, 4.85, 6.57], [2.76, 0.91, 6.57], [2.13, 4.69, 6.53], [4.81, 1.07, 6.53], [2.67, 3.81, 8.09], [5.36, 1.95, 8.09], [4.55, 3.65, 8.08], [1.87, 2.11, 8.08], [5.36, 4.75, 9.76], [2.67, 1.01, 9.76], [2.18, 4.67, 9.76], [4.86, 1.1, 9.76], [2.7, 3.81, 11.39], [0.01, 1.96, 11.39], [4.57, 3.65, 11.39], [1.89, 2.11, 11.39], [0.0, 4.75, 13.04], [2.69, 1.01, 13.04], [2.19, 4.67, 13.04], [4.87, 1.09, 13.04], [2.7, 3.81, 14.68], [0.01, 1.96, 14.68], [4.57, 3.65, 14.68], [1.89, 2.11, 14.68], [0.0, 4.75, 16.32], [2.69, 1.01, 16.32], [2.19, 4.67, 16.32], [4.87, 1.09, 16.32], [2.7, 3.81, 17.97], [0.01, 1.96, 17.97], [4.57, 3.65, 17.97], [1.89, 2.11, 17.97], [0.0, 4.75, 19.61], [2.69, 1.01, 19.61], [2.19, 4.67, 19.61], [4.87, 1.09, 19.61], [2.71, 3.78, 21.19], [0.01, 1.94, 21.26], [4.59, 3.64, 21.27], [1.91, 2.07, 21.31], [0.04, 4.78, 22.92], [2.64, 0.96, 23.03], [2.19, 4.7, 22.77], [4.84, 1.08, 22.91], [2.88, 3.65, 24.1], [5.35, 2.09, 24.41], [4.6, 3.75, 24.6], [1.81, 2.28, 24.61], [0.07, 10.61, 6.57], [2.76, 6.68, 6.57], [2.13, 10.46, 6.53], [4.81, 6.83, 6.53], [2.67, 9.58, 8.09], [5.36, 7.71, 8.09], [4.55, 9.42, 8.08], [1.87, 7.87, 8.08], [5.36, 10.52, 9.76], [2.67, 6.77, 9.76], [2.18, 10.43, 9.76], [4.86, 6.86, 9.76], [2.7, 9.57, 11.39], [0.01, 7.72, 11.39], [4.57, 9.41, 11.39], [1.89, 7.87, 11.39], [0.0, 10.51, 13.04], [2.69, 6.78, 13.04], [2.19, 10.43, 13.04], [4.87, 6.86, 13.04], [2.7, 9.57, 14.68], [0.01, 7.72, 14.68], [4.57, 9.41, 14.68], [1.89, 7.87, 14.68], [0.0, 10.51, 16.32], [2.69, 6.78, 16.32], [2.19, 10.43, 16.32], [4.87, 6.86, 16.32], [2.7, 9.57, 17.97], [0.01, 7.72, 17.97], [4.57, 9.41, 17.97], [1.89, 7.87, 17.97], [0.0, 10.51, 19.61], [2.69, 6.78, 19.61], [2.19, 10.43, 19.61], [4.87, 6.86, 19.61], [2.7, 9.57, 21.27], [0.01, 7.74, 21.22], [4.58, 9.45, 21.27], [1.89, 7.88, 21.26], [5.34, 10.47, 23.02], [2.68, 6.78, 22.94], [2.16, 10.41, 22.97], [4.84, 6.82, 22.79], [2.74, 9.36, 24.48], [5.33, 7.7, 24.36], [4.56, 9.33, 24.57], [1.8, 7.77, 24.58], [5.2, 9.62, 44.59], [3.76, 7.7, 44.21], [1.01, 9.62, 44.27], [2.2, 9.62, 43.92], [3.93, 7.7, 41.81], [2.39, 9.62, 41.43], [5.07, 7.7, 41.37], [0.85, 0.01, 40.93], [2.75, 9.67, 38.99], [1.18, 7.65, 38.49], [3.86, 9.57, 38.49], [4.98, 9.47, 37.98], [1.5, 7.75, 36.08], [5.3, 9.57, 35.57], [2.61, 7.65, 35.57], [3.73, 11.39, 35.07], [0.25, 9.67, 33.16], [4.05, 7.65, 32.66], [1.37, 9.57, 32.66], [2.48, 9.47, 32.15], [4.45, 7.54, 30.23], [2.97, 9.54, 29.79], [0.22, 7.6, 29.77], [1.31, 11.35, 29.48], [2.43, 9.86, 26.39], [1.43, 7.61, 26.85], [3.5, 9.83, 27.04], [4.46, 9.77, 27.77], [5.2, 1.93, 44.59], [3.76, 0.01, 44.21], [1.01, 1.94, 44.27], [2.2, 1.94, 43.92], [3.93, 0.02, 41.81], [2.39, 1.94, 41.43], [5.07, 0.02, 41.37], [0.85, 3.85, 40.93], [2.75, 1.99, 38.99], [1.18, 11.49, 38.49], [3.86, 1.89, 38.49], [4.98, 1.79, 37.98], [1.5, 0.07, 36.08], [5.3, 1.88, 35.57], [2.61, 11.49, 35.57], [3.73, 3.71, 35.07], [0.25, 1.99, 33.16], [4.05, 11.49, 32.66], [1.37, 1.89, 32.66], [2.48, 1.79, 32.15], [4.38, 0.03, 30.32], [2.73, 1.83, 29.77], [0.17, 11.45, 29.92], [1.14, 3.76, 29.16], [2.69, 1.67, 27.41], [0.83, 11.34, 27.09], [3.73, 1.57, 26.79], [4.82, 1.47, 26.2], [5.2, 5.77, 44.59], [3.76, 3.85, 44.21], [1.01, 5.78, 44.27], [2.2, 5.78, 43.92], [3.93, 3.86, 41.81], [2.39, 5.78, 41.43], [5.07, 3.86, 41.37], [0.85, 7.69, 40.93], [2.75, 5.83, 38.99], [1.18, 3.81, 38.49], [3.86, 5.73, 38.49], [4.98, 5.63, 37.98], [1.5, 3.91, 36.08], [5.3, 5.73, 35.57], [2.61, 3.81, 35.57], [3.73, 7.55, 35.07], [0.25, 5.83, 33.16], [4.05, 3.81, 32.66], [1.37, 5.73, 32.66], [2.48, 5.63, 32.15], [4.28, 3.75, 30.2], [2.79, 5.65, 29.66], [0.03, 3.76, 29.69], [1.36, 7.65, 29.31], [2.87, 5.58, 27.1], [1.17, 3.54, 26.69], [3.85, 6.09, 26.52], [4.82, 6.61, 25.98]], "largest_force_eV_per_A": 0.073}, "notes_on_the_results": {"warnings": ["In the slab of CaCN₂, the elements' potentials have shifted from the bulk's by amounts that differ by 0.35 eV, and their mean places its edges.", "The joined cell has rearranged, moving an atom of N in CaCN₂ by 1.7 Å, and another search could end elsewhere."]}, "run_times": ["structure search with the learned potential PET-MAD and D3 (180 atoms): 502 s on 16 vCPUs (AMD EPYC).", "r²SCAN+rVV10 potentials and edges of a bulk crystal in our DFT code, 2 runs (4 to 8 atoms): 5 s each on 16 vCPUs (AMD EPYC).", "HSE06 band edges of a bulk crystal in our DFT code, 2 runs (4 to 8 atoms): 8 to 9 s each on 16 vCPUs (AMD EPYC, Intel Xeon).", "r²SCAN+rVV10 relaxation of a slab in our DFT code, 5 runs (84 to 180 atoms): 88 to 917 s each on 16 vCPUs (Intel Xeon).", "r²SCAN+rVV10 single point of a slab in our DFT code, 5 runs (84 to 180 atoms): 33 to 287 s each on 16 vCPUs (Intel Xeon)."]}